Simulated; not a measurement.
{"property": "ideal tensile strength", "host": "Ga2O3", "host_structure": "corundum-type", "load": "tension along [1 0 -1 0]", "series": ["Ideal strengths of corundum-type Ga2O3", "The ideal strength of corundum-type crystals in tension along [1 0 -1 0]"], "definition": "The crystal is stretched along [1 0 -1 0], which is z, with its atoms and the other five stresses relaxed. The x axis is along [-1 2 -1 0]. The ideal strength is the first peak of the true stress against the engineering strain, along a path that keeps the cell's periodicity and the symmetry that the load leaves. It is an upper bound for a crystal with no defects, and real ones usually fail far below it.", "method": "r²SCAN, PBEsol and RPBE each relaxed the crystal and followed its own path, in VASP 6.6.1 (a patched build), in a cell of 10 atoms with 216 k-points and Gaussian smearing of 0.07 eV. All values are from plane waves to 600 eV and the PAW datasets Ga_h and O_GW_new. Stresses were corrected for the basis's Pulay stress. An optimiser of ours relaxed whatever the load's symmetry leaves free, until what was left should change the stress by about 1% or 0.02 GPa, though a point, even the peak, can be some 6% high where the crystal is about to give way. The highest point was then nudged, within that symmetry, and relaxed again more tightly. A fall of under 2% or 0.03 GPa isn't counted as a peak. The peak is the highest calculated point, so its strain can be off by half a step, and its stress can be about 2% low. HSE06 is a single point at r²SCAN's peak, on 64 k-points. Its stress is the slope of its energy along that path, with r²SCAN's change to the finer mesh added, so it only estimates its own peak. The runs had no spin. r²SCAN's path was tested near its highest stress, and further back if it was unstable there. The test took the phonons by finite displacements (Phonopy), at the 2 wavevectors of a supercell of 20 atoms with 36 k-points, and long waves in every direction from the elastic constants under that stress. It misses instabilities at other wavevectors, and any that has healed by that strain. Wavevectors are in the conventional cell's reciprocal vectors. Gaps are those on the k-mesh. There is no spin–orbit coupling, zero-point motion or temperature.", "known_errors": "On the cases calculated so far, the main method missed its check against published measurements, most of them taken from abstracts or at second hand: the limit in tension should be at least the strength of the best whiskers, nanowires and sheets, and was 2.4 times that at the median of 31 axes. But it was over 10% below in 5, mostly fcc metals along [1 1 0], whose measurements are themselves doubtful. Over all, the order was right in 84% of the pairs whose measurements differ by over 30%. In a sample of cases, a finer k-mesh with less smearing moved most peaks by under 1%, but several metals' by up to 7%. Where a curve pauses, the mesh can also decide whether that pause counts as the first peak, and so change the value severalfold. Single points in a second code, our DFT code, on the same structures gave most peak stresses within 2%, and all over 1 GPa within 6%. Where PBEsol's peak was estimated in the same way as HSE06's, as a test, it missed that functional's own by 1% at the median, but by over 10% in a few cases.", "peak_stress_GPa": {"r2SCAN": 16.9, "PBEsol": 16.4, "RPBE": 11.3, "HSE06": 16.1}, "agreement": "The methods span 5.6 GPa, or 37% of their mean size.", "strain_at_the_peak_percent": {"r2SCAN": 10.0, "PBEsol": 10.0, "RPBE": 8.4}, "how_the_path_ends": {"r2SCAN, PBEsol and RPBE": "The stress passes through a smooth peak."}, "earlier_instability": "In r²SCAN no tested phonon or long wave is clearly unstable at a strain of 8.8%, where the stress is 99% of its highest.", "peak_stress_over_modulus_under_this_load_r2SCAN": 0.056, "unstrained_crystal": {"space_group": "R-3c (167)", "conventional_cell_to_which_the_indices_refer": {"r2SCAN": {"a_ang": 4.994, "c_ang": 13.461, "gamma": 120.0}, "PBEsol": {"a_ang": 5.007, "c_ang": 13.461, "gamma": 120.0}, "RPBE": {"a_ang": 5.102, "c_ang": 13.761, "gamma": 120.0}}, "modulus_under_this_load_from_the_elastic_constants_r2SCAN_GPa": 300, "the_same_from_a_parabola_through_the_path's_first_three_points_r2SCAN_GPa": 297, "structure_r2SCAN": {"cell_ang": [[0.0, 4.487, 2.884], [2.497, 4.487, -1.442], [-2.497, 4.487, -1.442]], "atoms_ang": ["Ga 0.000 4.785 0.000", "Ga 0.000 1.946 0.000", "Ga 0.000 8.676 0.000", "Ga 0.000 11.515 0.000", "O 1.740 7.852 -0.130", "O -0.982 7.852 -1.442", "O -0.758 7.852 1.571", "O -1.740 5.609 0.130", "O 0.982 5.609 1.442", "O 0.758 5.609 -1.571"]}}, "path_r2SCAN": {"columns": ["strain_percent", "stress_GPa", "energy_meV_per_atom", "volume_change_percent", "strain_along_x_percent", "strain_along_y_percent", "the_Ga–O_bond_that_stretches_most_ang", "gap_eV"], "rows": ["0.0 | 0.0 | 0.0 | 0.0 | 0.0 | 0.0 | 2.076 | 3.46", "1.0 | 2.89 | 0.8 | 0.4 | -0.4 | -0.2 | 2.093 | 3.4", "2.5 | 6.94 | 5.2 | 1.0 | -1.0 | -0.5 | 2.12 | 3.31", "5.0 | 12.4 | 19.6 | 2.0 | -2.1 | -0.8 | 2.179 | 3.13", "7.5 | 16.0 | 40.5 | 3.0 | -3.3 | -1.0 | 2.262 | 2.95", "8.8 | 16.8 | 52.3 | 3.6 | -3.9 | -0.9 | 2.322 | 2.86", "10.0 | 16.9 | 64.5 | 4.2 | -4.6 | -0.7 | 2.392 | 2.78", "12.5 | 16.3 | 88.1 | 5.7 | -6.0 | -0.1 | 2.536 | 2.62"]}, "tests_of_stability_r2SCAN": {"columns": ["strain_percent", "lowest_phonon", "stiffness_of_the_softest_long_wave_GPa"], "rows": ["8.8 | 3.05 THz at Γ | 14.7"]}, "path_PBEsol_strain_percent_and_stress_GPa": "0.0 0.0; 1.0 2.71; 2.5 6.47; 5.0 11.7; 7.5 15.3; 8.8 16.1; 10.0 16.4; 12.5 15.9", "path_RPBE_strain_percent_and_stress_GPa": "0.0 0.01; 1.0 2.33; 2.5 5.41; 5.0 9.34; 6.2 10.6; 7.5 11.2; 8.4 11.3; 10.0 10.9", "at_the_highest_stress_r2SCAN": {"space_group": "C2/c (15)", "stresses_xx_yy_zz_yz_xz_xy_GPa_tension_positive": [0.01, 0.02, 16.9, -0.01, 0.0, 0.0], "bonds_in_the_cell_with_their_lengths_unstrained_and_here_ang": ["4 Ga–O: 2.08 to 2.39", "4 Ga–O: 1.93 to 2.02", "4 Ga–O: 1.93 to 1.95", "4 Ga–O: 2.08 to 2.05", "4 Ga–O: 1.93 to 1.88", "4 Ga–O: 2.08 to 2.00"], "structure": {"cell_ang": [[0.0, 4.456, 2.859], [2.382, 4.456, -1.899], [-2.382, 4.456, -1.899]], "atoms_ang": ["Ga 0.056 4.783 -0.435", "Ga 0.056 1.901 -0.034", "Ga -0.056 8.586 -0.503", "Ga -0.056 11.468 -0.904", "O 1.609 7.736 -0.668", "O -0.959 7.799 -2.133", "O -0.773 7.862 1.160", "O -1.609 5.633 -0.270", "O 0.959 5.570 1.195", "O 0.773 5.507 -2.097"]}}, "gaps_there_on_HSE06's_mesh_eV": {"HSE06": 3.88, "r2SCAN": 2.81}, "run_times": ["r²SCAN relaxation of the crystal, in VASP (10 atoms): 427 s on 32 vCPUs (AMD EPYC).", "r²SCAN relaxations along the path, in VASP, 2 runs (10 atoms): 205 to 1,265 s each on 32 vCPUs (AMD EPYC).", "HSE06 single point at the peak, in VASP (10 atoms): 2,437 s on 32 vCPUs (AMD EPYC).", "r²SCAN single point at the peak, in VASP (10 atoms): 45 s on 32 vCPUs (AMD EPYC).", "r²SCAN phonons and stiffness of the unstrained crystal, in VASP (20 atoms): 2,253 s on 32 vCPUs (AMD EPYC).", "r²SCAN phonons and stiffness of the strained crystal, in VASP (20 atoms): 3,189 s on 32 vCPUs (AMD EPYC).", "PBEsol relaxation of the crystal, in VASP (10 atoms): 76 s on 32 vCPUs (AMD EPYC).", "PBEsol relaxations along the path, in VASP (10 atoms): 414 s on 32 vCPUs (AMD EPYC).", "RPBE relaxation of the crystal, in VASP (10 atoms): 84 s on 32 vCPUs (AMD EPYC).", "RPBE relaxations along the path, in VASP (10 atoms): 406 s on 32 vCPUs (AMD EPYC)."]}